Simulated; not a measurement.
{"formula": "Ba2(BO3)I", "space_group": "P-3m1", "property": "band gap", "method": {"name": "HSE06, without phonons or spin–orbit coupling, but for the values that name the coupling", "program": "dft", "known_error": "In our tests on crystals other than halides to which it gave 4 to 6 eV, HSE06 missed 14 measured band gaps by 0.4 eV on average, nearly always too narrow, and 28 edges of absorption by as much, either way."}, "notes": ["The change that spin–orbit coupling makes to the gap is from HSE06 made self-consistent with it."], "values": {"band_gap_eV": 5.22, "gap_type": "direct", "valence_top_at": "Γ", "conduction_bottom_at": "Γ", "least_direct_gap_eV": 5.22, "band_gap_with_spin_orbit_eV": 5.21, "least_direct_gap_with_spin_orbit_eV": 5.21}, "structure": {"cell": {"a": 5.567, "c": 11.905}, "sites": [["Ba", "2d", "1/3", "2/3", 0.0684], ["Ba", "2d", "1/3", "2/3", 0.7242], ["B", "2c", 0, 0, 0.1223], ["O", "6i", 0.1441, 0.8559, 0.8781], ["I", "2d", "1/3", "2/3", 0.387]], "relaxed_in": "r²SCAN", "starting_structure": "a guess, made by putting other elements into another crystal's structure, and relaxing or resizing it with learned potentials"}, "ground_state": {"method": "r²SCAN", "program": "dft", "energy_above_hull_meV_per_atom": 0, "band_gap_eV": 4.36, "band_gap_with_spin_orbit_eV": 4.36, "magnetic_order": "none"}, "run_times": {"this_property": ["HSE06 single point with band energies (14 atoms, 36 k-points, bands at 4 k-points): 23 s on 16 vCPUs (AMD EPYC).", "HSE06 single point (14 atoms, 18 k-points): 8 s on 16 vCPUs (AMD EPYC).", "HSE06+SOC single point (14 atoms, 18 k-points): 50 s on 16 vCPUs (AMD EPYC).", "Together these used 22 vCPU-minutes."]}}